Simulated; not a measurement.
{"formula": "Hf2SbSe2", "space_group": "R-3m", "property": "orbital make-up of the electronic states", "method": {"name": "r²SCAN+rVV10, with Löwdin's projections of the states", "program": "our DFT code", "known_error": "In our tests on 61 crystals, our DFT code and VASP agreed within 0.05 eV on a centre and 1 point on a share nine times in ten, but another choice of orbitals often changes a share by 10 to 60% of itself, and typically moves a centre by 0.1 eV, or by 0.3 for an early metal's d and 0.7 for a metal's p."}, "notes": ["Our DFT code projects the states on free atoms' orbitals, made orthogonal by Löwdin's method, and our own script averages over energy, so counts and shares are approximate.", "A shell's centre is the mean energy of the middle 80% of its filled states, over all its element's atoms, and its marks are the means around their 10% and 90% points. Its count includes its share of the bonds, so a formally empty shell has one too.", "Energies are from the Fermi level, and states are counted down to −17 eV. A shell may have gaps between its marks, so its centre is a mean and needn't be a level. Weight in a distant band can pull a mark far out, and the centre too.", "Densities of states are of both spins, and are converged to about 5%, except beside narrow peaks and in dips. Those at the Fermi level are averaged over about 0.1 eV, so beside a steep edge they take in its tail.", "The rest of the states lies in shells that aren't named, such as most elements' outer s, or in no orbital, as between the atoms. Most metals' empty p shells aren't projected on, so their neighbours' counts and shares take in part of that weight.", "These states are calculated without spin–orbit coupling, which would split Hf 5d, Sb 5p and Se 4p."], "values": {"filled_shells": {"Hf 5d": {"electrons_per_atom": 2.9, "centre_eV": null, "lower_mark_eV": null, "upper_mark_eV": -0.9}, "Sb 5s": {"electrons_per_atom": 1.5, "centre_eV": -10.87, "lower_mark_eV": -11.6, "upper_mark_eV": -8.0}, "Sb 5p": {"electrons_per_atom": 3.8, "centre_eV": -4.03, "lower_mark_eV": -6.1, "upper_mark_eV": -2.0}, "Se 4p": {"electrons_per_atom": 4.5, "centre_eV": -3.97, "lower_mark_eV": -5.5, "upper_mark_eV": -2.5}}, "states_at_the_fermi_level_per_eV_per_atom": 0.41, "mean_states_per_eV_per_atom_in_ranges_from_the_fermi_level": {"−1.5 to 0 eV": 0.17, "−0.3 to 0 eV": 0.3, "0 to 0.3 eV": 0.78, "0 to 1.5 eV": 0.85}, "shares_at_the_fermi_level_percent": {"Hf 5d": 75, "Se 4p": 14, "Sb 5p": 5, "Sb 5s": 1, "the rest": 5}, "states_at_the_fermi_level_per_eV_per_atom_of_its_element": {"Hf 5d": 0.77, "Sb 5s": 0.013, "Sb 5p": 0.11, "Se 4p": 0.14}}, "structure": {"cell": {"a": 3.869, "c": 28.842}, "sites": [["Hf", "6c", 0, 0, 0.3964], ["Sb", "3a", 0, 0, 0], ["Se", "6c", 0, 0, 0.2195]], "relaxed_in": "r²SCAN+rVV10", "starting_structure": "a guess, made by putting other elements into a known structure and scaling its cell"}, "ground_state": {"method": "r²SCAN+rVV10", "program": "our DFT code", "energy_above_hull_meV_per_atom": 131, "magnetic_order": "none"}, "notes_on_the_results": {"notes": ["Part of Hf 5d lies far down, among the s bands, which pull its lower mark down to −9.7 eV, and can pull its centre too, which comes out at −4.00 eV, so neither is given as a value.", "Within 1.5 eV of the Fermi level the density of states, per eV and atom and averaged over about 0.1 eV, is highest (1.03) at +0.75 eV. Within 1.5 eV of the Fermi level it is lowest (0.057) at −1.10 eV."]}, "run_times": {"this_property": ["Our DFT code, r²SCAN+rVV10 single point with density of states (5 atoms, 11×11×11 k-mesh, 20×20×20 k-mesh for the density of states): 28 s on 16 vCPUs (AMD EPYC)."]}}